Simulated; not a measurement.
{"series": "Diffusion of S in place of Co, with one Co vacancy, along grain boundaries of CoSi (B20)", "what_changes": "the boundary", "about": "These values are gathered from the members' own records, and the series may have further members that aren't given here. A pair of members is compared in the methods that have both. The methods disagree on it if two put it in opposite orders, each by more than any stated margin, and it's otherwise too close to tell if one is within that margin. Signs are counted likewise. A percentage is null where the mean size is within the margin. Agreement between methods doesn't show that they're right.", "quantities": [{"quantity": "migration barrier in the easiest direction, in eV", "methods_and_checks": ["Each migration barrier counts from the lowest state in its own cell, so a boundary that binds the mover can have a higher one than the crystal and still carry more. A migration barrier leaves out the cost of forming the defect. Antisites weren't sought beside a guest, while one of the host's own defects stands for any small group that was found with that atom less or more. Too few measurements could be compared to pass or fail our migration barriers in conducting compounds. The mean error of r²SCAN was 1.56 eV for 3 loosely measured activation energies of guests in films of TiN (205% of their size, with all of ours too high). Such measurements disagree widely, and a film may have open gaps between its grains."], "members": [{"member": "Σ5 (210) twin boundary"}, {"member": "Σ3 (112) twin boundary"}, {"member": "Σ3 (111) twin boundary"}]}, {"quantity": "segregation energy of the lowest state, in eV (negative where it's bound)", "methods_and_checks": ["Each migration barrier counts from the lowest state in its own cell, so a boundary that binds the mover can have a higher one than the crystal and still carry more. A migration barrier leaves out the cost of forming the defect. Antisites weren't sought beside a guest, while one of the host's own defects stands for any small group that was found with that atom less or more. Too few measurements could be compared to pass or fail our migration barriers in conducting compounds. The mean error of r²SCAN was 1.56 eV for 3 loosely measured activation energies of guests in films of TiN (205% of their size, with all of ours too high). Such measurements disagree widely, and a film may have open gaps between its grains. The perfect crystal's energy, from which a segregation energy counts, is corrected to a cell of 432 sites, by r²SCAN's change there, in every method. "], "members": [{"member": "Σ5 (210) twin boundary"}, {"member": "Σ3 (112) twin boundary"}, {"member": "Σ3 (111) twin boundary"}]}, {"quantity": "migration barrier in the easiest direction less the perfect crystal's, in eV", "methods_and_checks": ["Each migration barrier counts from the lowest state in its own cell, so a boundary that binds the mover can have a higher one than the crystal and still carry more. A migration barrier leaves out the cost of forming the defect. Antisites weren't sought beside a guest, while one of the host's own defects stands for any small group that was found with that atom less or more. Too few measurements could be compared to pass or fail our migration barriers in conducting compounds. The mean error of r²SCAN was 1.56 eV for 3 loosely measured activation energies of guests in films of TiN (205% of their size, with all of ours too high). Such measurements disagree widely, and a film may have open gaps between its grains."], "members": [{"member": "Σ5 (210) twin boundary"}, {"member": "Σ3 (112) twin boundary"}, {"member": "Σ3 (111) twin boundary"}]}, {"quantity": "activation energy of that mover's dilute flux in the easiest direction less the perfect crystal's, in eV (with the segregation energy counted)", "methods_and_checks": ["Each migration barrier counts from the lowest state in its own cell, so a boundary that binds the mover can have a higher one than the crystal and still carry more. A migration barrier leaves out the cost of forming the defect. Antisites weren't sought beside a guest, while one of the host's own defects stands for any small group that was found with that atom less or more. Too few measurements could be compared to pass or fail our migration barriers in conducting compounds. The mean error of r²SCAN was 1.56 eV for 3 loosely measured activation energies of guests in films of TiN (205% of their size, with all of ours too high). Such measurements disagree widely, and a film may have open gaps between its grains. The perfect crystal's energy, from which a segregation energy counts, is corrected to a cell of 432 sites, by r²SCAN's change there, in every method. "], "members": [{"member": "Σ5 (210) twin boundary"}, {"member": "Σ3 (112) twin boundary"}, {"member": "Σ3 (111) twin boundary"}]}]}